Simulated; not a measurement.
{"series": "Wet etching by H₃O⁺ (hydrolysis), with 4 further water molecules: Si(OH)₃ bound to another Si through O", "what_changes": "the group that leaves", "about": "These values are gathered from the members' own records, and the series may have further members that aren't given here. A pair of members is compared in the methods that have both. The methods disagree on it if two put it in opposite orders, each by more than any stated margin, and it's otherwise too close to tell if one is within that margin. Signs are counted likewise. A percentage is null where the mean size is within the margin. Agreement between methods doesn't show that they're right.", "quantities": [{"quantity": "the free-energy barrier at 25 °C, in kJ/mol, as the largest rise from the separate reactants, their complex or an intermediate", "methods_and_checks": ["Each cluster is a free molecule, whose name gives the bond that breaks after a dash, or as atoms 1 and 2 of its SMILES, and one step's rate isn't a film's etch rate. The functionals' values are def2-TZVPD single points by PySCF 2.15.1, in SMD water unless another continuum is named, on B3LYP-D4's structures, which a learned potential proposed, and with B3LYP-D4's vibrations. Any CCSD(T) is Psi4 1.11's DLPNO, with MP2's correction to the basis limit and ωB97M-V's solvation. The separate reactants are the cluster alone, and the etchant with its waters, each at 1 mol/L but for water, which is pure. Every method's barrier is along the path whose top is the lowest found by ωB97M-V, though it may start from a minimum beside that path, and every method's highest free energy is on that same path, which needn't be the lowest by the other methods. These calculations missed their check against measurements. ωB97M-V's barriers are 13 kJ/mol (17%) off on average for molecules in water, and order 49 of 53 clearly different pairs rightly, but its differences are about as far off as the measured ones are large. Against films' etch rates it's 27 kJ/mol (30%) off for Si, Ge and their compounds, and 44 (54%) too low for metals' oxides. It orders only 24 of 35 clear pairs of films rightly, and wrongly makes nitride faster than silica in dilute HF, and Ge slower than Si in H₂O₂.", "H₃O⁺ has to stay beside the bond, and one of its own few waters attacks, so its barrier is probably higher than in a bath. ", "Water's own path also runs in such a bath, so a barrier above water's doesn't mean that this etchant slows the step."], "members": [{"member": "Si(OH)₃–OSiH₃", "note": "Associative.", "PBE0-D3(BJ)": 81.3, "r²SCAN-D4": 76.7, "LC-ωPBE-D3(BJ)": 82.1, "ωB97M-V in C-PCM": 83.3}, {"member": "Si(OH)₃–OSi(OH)₃", "note": "Associative. Its record lists a doubt.", "PBE0-D3(BJ)": 82.0, "r²SCAN-D4": 76.9, "LC-ωPBE-D3(BJ)": 85.5, "ωB97M-V in C-PCM": 81.6}]}, {"quantity": "the path's highest free energy above the separate reactants at 25 °C, in kJ/mol", "methods_and_checks": ["Each cluster is a free molecule, whose name gives the bond that breaks after a dash, or as atoms 1 and 2 of its SMILES, and one step's rate isn't a film's etch rate. The functionals' values are def2-TZVPD single points by PySCF 2.15.1, in SMD water unless another continuum is named, on B3LYP-D4's structures, which a learned potential proposed, and with B3LYP-D4's vibrations. Any CCSD(T) is Psi4 1.11's DLPNO, with MP2's correction to the basis limit and ωB97M-V's solvation. The separate reactants are the cluster alone, and the etchant with its waters, each at 1 mol/L but for water, which is pure. Every method's barrier is along the path whose top is the lowest found by ωB97M-V, though it may start from a minimum beside that path, and every method's highest free energy is on that same path, which needn't be the lowest by the other methods. These calculations missed their check against measurements. ωB97M-V's barriers are 13 kJ/mol (17%) off on average for molecules in water, and order 49 of 53 clearly different pairs rightly, but its differences are about as far off as the measured ones are large. Against films' etch rates it's 27 kJ/mol (30%) off for Si, Ge and their compounds, and 44 (54%) too low for metals' oxides. It orders only 24 of 35 clear pairs of films rightly, and wrongly makes nitride faster than silica in dilute HF, and Ge slower than Si in H₂O₂.", "H₃O⁺ has to stay beside the bond, and one of its own few waters attacks, so its barrier is probably higher than in a bath. ", "Water's own path also runs in such a bath, so a barrier above water's doesn't mean that this etchant slows the step."], "members": [{"member": "Si(OH)₃–OSiH₃", "PBE0-D3(BJ)": 81.3, "r²SCAN-D4": 76.7, "LC-ωPBE-D3(BJ)": 82.1, "ωB97M-V in C-PCM": 83.3}, {"member": "Si(OH)₃–OSi(OH)₃", "PBE0-D3(BJ)": 82.0, "r²SCAN-D4": 76.9, "LC-ωPBE-D3(BJ)": 85.5, "ωB97M-V in C-PCM": 81.6}]}]}